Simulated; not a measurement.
{"property": "segregation of a dopant, solute or vacancy to a planar fault", "host": "SiC", "host_structure": "6H", "fault": "single Shockley stacking fault (4,2) on (0 0 0 1)", "guest": "B on a site of Si, at a charge of −1", "series": ["Guests on sites of Si at the single Shockley stacking fault (4,2) on (0 0 0 1) in 6H-SiC"], "definition": "A segregation energy is that of the cell with the guest at a site, less that with it at the reference, 14.2 Å from the fault's middle. A negative one means that the fault binds the guest. The fault's numbers are Zhdanov's, counted towards the Si face. The cell has a uniform background of opposite charge, and no free carriers. The record is for this charge alone, which needn't be the stable one. The fault is polar: in r²SCAN an electron's potential energy steps by +0 eV across it, as the height rises towards the cation face. So a negative guest lies 0.000 eV higher anywhere above the fault, until free carriers screen the step. Its energies are shifted to count from the crystal on the other side, with the repeated cell's own field taken out. Every method takes r²SCAN's step, so they agree more than they otherwise would. The perfect crystal has three unlike sites, of which two were tried far from the fault, and the reference is the lower, which is hexagonal. Far from the fault the cubic one lies 0.056 eV higher in r²SCAN, and that much of such a site's energy isn't the fault's doing.", "method": "r²SCAN, with plane waves and PAW, in a fixed periodic cell of 288 sites, in which the faults lie 30 Å apart and the guest 10.7 Å from its images. The learned potential PET-MAD, which knows no charge, relaxed 24 starts, with the guest or its neighbours pushed off each site. r²SCAN relaxed every atom, from each ideal site, shaken and without symmetry. The plane waves faded out smoothly about a cutoff of 390 eV, with Gaussian smearing of 0.01 eV, and energies are taken to zero width. The k-mesh was 2×2×1, shifted off Γ. The DFT code's search for lower electronic states ran on each final structure, and included magnetic ones. HSE06 and PBEsol repeated the main sites as single points on r²SCAN's structures, at 390 and 390 eV. The structures were scaled by 1.000 for PBEsol, which brings the pure host to that functional's own volume. There is no spin–orbit coupling, and no vibration or temperature. Neighbours are listed out to 2.30 Å, or to 1.22 times the nearest one's distance if that is more.", "known_errors": "No segregation energy has been checked against a measurement. Wider or longer cells moved ten guests' energies by 0.003 eV (3%) on average, and at most by 0.019. A search with about three times the starts, and harder shakes, changed one of 32 cases drawn at random by over 0.01 eV: an interstitial H, by 0.08. None of those guests had a lone pair.", "segregation_energy_on_the_site_nearest_the_fault's_middle_eV": {"r2SCAN": -0.019, "HSE06": -0.017, "PBEsol": -0.015}, "agreement": "The methods agree on the sign. They span 0.004, or 24% of their mean size.", "lowest_site_near_the_fault": {"height_ang": 1.57, "segregation_energy_eV": {"r2SCAN": -0.041, "HSE06": -0.043, "PBEsol": -0.04}}, "sites": [{"height_ang": -0.95, "segregation_energy_eV": {"r2SCAN": -0.019, "HSE06": -0.017, "PBEsol": -0.015}, "r2SCAN": {"without_the_guest": {"stacking": "cubic", "neighbours_ang": "4 C at 1.886", "bader_charge_e": 2.89}, "neighbours_ang": "3 C at 1.766, 1 C at 1.773", "move_off_the_site_ang": 0.0, "bader_charge_e": 1.74, "gap_on_a_mesh_that_misses_the_band_edges_eV": 2.31}}, {"height_ang": 1.57, "segregation_energy_eV": {"r2SCAN": -0.041, "HSE06": -0.043, "PBEsol": -0.04}, "r2SCAN": {"without_the_guest": {"stacking": "hexagonal", "neighbours_ang": "3 C at 1.886, 1 C at 1.894", "bader_charge_e": 2.89}, "neighbours_ang": "3 C at 1.766, 1 C at 1.782", "move_off_the_site_ang": 0.0, "bader_charge_e": 1.73, "gap_on_a_mesh_that_misses_the_band_edges_eV": 2.29}}, {"height_ang": -3.47, "segregation_energy_eV": {"r2SCAN": 0.019}, "r2SCAN": {"without_the_guest": {"stacking": "cubic", "neighbours_ang": "4 C at 1.886", "bader_charge_e": 2.89}, "neighbours_ang": "3 C at 1.766, 1 C at 1.771", "move_off_the_site_ang": 0.0, "bader_charge_e": 1.74, "gap_on_a_mesh_that_misses_the_band_edges_eV": 2.28}}, {"height_ang": 4.09, "segregation_energy_eV": {"r2SCAN": 0.015}, "r2SCAN": {"without_the_guest": {"stacking": "cubic", "neighbours_ang": "4 C at 1.885", "bader_charge_e": 2.9}, "neighbours_ang": "4 C at 1.765", "move_off_the_site_ang": 0.01, "bader_charge_e": 1.76, "gap_on_a_mesh_that_misses_the_band_edges_eV": 2.22}}, {"height_ang": -13.54, "segregation_energy_eV": {"r2SCAN": 0.056}, "r2SCAN": {"without_the_guest": {"stacking": "cubic", "neighbours_ang": "4 C at 1.885", "bader_charge_e": 2.9}, "neighbours_ang": "4 C at 1.765", "move_off_the_site_ang": 0.01, "bader_charge_e": 1.76, "gap_on_a_mesh_that_misses_the_band_edges_eV": 2.06}}, {"height_ang": 14.16, "role": "the reference", "stands_at_eV": 0.0, "r2SCAN": {"without_the_guest": {"stacking": "hexagonal", "neighbours_ang": "3 C at 1.886, 1 C at 1.894", "bader_charge_e": 2.88}, "neighbours_ang": "3 C at 1.766, 1 C at 1.782", "move_off_the_site_ang": 0.0, "bader_charge_e": 1.73, "gap_on_a_mesh_that_misses_the_band_edges_eV": 2.05}}], "clean_fault_r2SCAN": {"energy_mJ_per_m2": 2.3, "expansion_along_the_normal_ang": 0.0, "volume_for_each_site_ang3": 10.33}, "perfect_crystal_r2SCAN": {"space_group": "P6_3mc (186)", "unstrained_cell_to_which_the_indices_refer": {"a_ang": 3.079, "b_ang": 3.079, "c_ang": 15.107, "alpha": 90.0, "beta": 90.0, "gamma": 120.0}, "bulk_modulus_at_fixed_shape_and_sites_GPa": 227, "unstrained_gap_eV": 2.4}, "structures_r2SCAN": {"about": "The atoms are those nearest the guest, in Å from it, with z along the fault's normal.", "cell_ang": [[9.236, -5.332, 0.0], [0.0, 10.664, 0.0], [-1.539, -0.889, 30.214]], "at_a_height_of_-0.95_ang": ["B 0.000 0.000 0.000", "C -1.444 -0.833 -0.583", "C 1.443 -0.833 -0.583", "C 0.000 1.667 -0.583", "C 0.000 0.000 1.773", "Si -1.518 -0.876 -2.463", "Si 1.518 -0.876 -2.463", "Si 0.000 1.753 -2.463", "Si -1.511 0.872 2.477", "Si 1.511 0.872 2.477", "Si 0.000 -1.745 2.477", "Si 1.512 2.627 -0.003", "Si 3.031 -0.004 -0.003", "Si -1.519 -2.623 -0.002", "Si 1.518 -2.623 -0.002", "Si -3.031 -0.004 -0.002", "Si -1.512 2.627 -0.003"], "at_the_reference": ["B 0.000 0.000 0.000", "C -1.443 -0.833 -0.585", "C 1.443 -0.833 -0.585", "C 0.000 1.667 -0.585", "C 0.000 0.000 1.782", "Si -1.518 -0.876 -2.464", "Si 1.519 -0.876 -2.464", "Si 0.000 1.754 -2.464", "Si -1.511 -0.873 2.476", "Si 1.511 -0.873 2.476", "Si 0.000 1.745 2.476", "Si 1.515 2.625 0.000", "Si 3.031 0.000 0.000", "Si -1.516 -2.625 0.000", "Si 1.516 -2.625 0.000", "Si -3.031 0.000 0.000", "Si -1.515 2.625 0.000"]}, "run_times": ["r²SCAN relaxation of the perfect crystal, in the DFT code (12 atoms): 18 s on 8 vCPUs (AMD EPYC).", "r²SCAN relaxation of a fault, with single points of it and of the perfect crystal, in the DFT code, 2 runs (24 to 36 atoms): 71 to 81 s each on 16 vCPUs (AMD EPYC, Intel Xeon 6975P-C).", "a search of a guest's sites and forms on the learned potential PET-MAD (288 atoms): 121 s on 16 vCPUs (Intel Xeon).", "r²SCAN runs of the wide cell without a guest, in the DFT code, 2 runs (288 atoms): 46 to 174 s each on 16 vCPUs (AMD EPYC 9755, Intel Xeon).", "r²SCAN relaxation and single point of a guest at one site, in the DFT code, 6 runs (288 atoms): 148 to 494 s each on 16 vCPUs (AMD EPYC, Intel Xeon).", "HSE06 single points on r²SCAN's structures, in the DFT code (288 atoms): 1,859 s on 32 vCPUs (AMD EPYC 9755).", "PBEsol search for the perfect crystal's volume, in the DFT code (12 atoms): 4 s on 8 vCPUs (AMD EPYC).", "PBEsol single points on r²SCAN's structures, in the DFT code, 3 runs (288 atoms): 132 to 192 s each on 16 vCPUs (Intel Xeon 6975P-C, Intel Xeon Platinum 8488C)."]}